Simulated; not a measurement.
{"formula": "Hf4SnTe5", "space_group": "C2/m", "property": "plasma frequency and Fermi velocity", "method": {"name": "r²SCAN+rVV10", "program": "The DFT code and BoltzTraP2 26.3.1", "known_error": "In our tests on 28 metals, its plasma frequencies missed the measured ones by 13% in the median and were mostly too high, most of all in the magnets Fe and FeSn, at 1.7 and 2.6 times the measured."}, "notes": ["BoltzTraP2 interpolated the bands from 614 irreducible k-points. The sums over the Fermi surface are at 300 K, without spin–orbit coupling. The plasma frequency is Drude's, unscreened. All electrons are taken to have one mean free path λ, which isn't calculated. Correlations that make electrons heavier are left out."], "values": {"plasma_frequency_eV": 3.17, "rms_fermi_velocity_1e5_m_per_s": 5.27, "resistivity_times_mean_free_path_1e-16_ohm_m2": 27.4, "lowest_plasma_frequency_eV": 1.95, "highest_plasma_frequency_eV": 3.84, "resistivity_times_mean_free_path_along_best_axis_1e-16_ohm_m2": 20.4, "resistivity_times_mean_free_path_along_worst_axis_1e-16_ohm_m2": 63.1}, "structure": {"cell": {"a": 17.508, "b": 3.993, "c": 8.198, "beta": 101.69}, "sites": [["Hf", "4i", 0.1663, 0, 0.0773], ["Hf", "4i", 0.5036, 0, 0.2439], ["Sn", "2a", 0, 0, 0], ["Te", "2c", 0, 0, 0.5], ["Te", "4i", 0.3325, 0, 0.1836], ["Te", "4i", 0.3314, 0, 0.6673]], "relaxed_in": "r²SCAN+rVV10", "starting_structure": "a guess, made by putting other elements into a known structure and scaling its cell"}, "ground_state": {"method": "r²SCAN+rVV10", "program": "dft", "energy_above_hull_meV_per_atom": 113, "magnetic_order": "none"}, "notes_on_the_results": {"notes": ["The plasma frequency is 3.84 eV along a, 3.41 along b and 1.95 normal to the ab plane, with a root mean square of 3.17. On their own k-mesh, these sums have 0.39 states per eV and atom at the Fermi level.", "The resistivity times λ is 20.4 × 10⁻¹⁶ Ω m² along a, 22.4 along b and 63.1 normal to the ab plane, with a harmonic mean of 27.4."]}, "run_times": {"this_property": ["r²SCAN+rVV10 single point with band energies, 5 runs (10 atoms, 160 k-points): from 18 s (bands at 320 k-points) to 91 s (bands at 614 k-points) on 16 vCPUs, summing to 3.8 min.", "BoltzTraP2, band interpolation and Boltzmann transport, 3 runs (10 atoms, 6 bands): from 3 s (82 irreducible k-points) to 4 s (614 irreducible k-points) on 4 vCPUs (AMD EPYC), summing to 10 s.", "Together these used 62 vCPU-minutes."]}}